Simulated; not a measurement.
{"formula": "Sc2RhSi", "space_group": "Amm2", "property": "orbital make-up of the electronic states", "method": {"name": "r²SCAN, with Löwdin's projections of the states", "program": "our DFT code", "known_error": "In our tests on 61 crystals, our DFT code and VASP agreed within 0.05 eV on a centre and 1 point on a share nine times in ten, but another choice of orbitals often changes a share by 10 to 60% of itself, and typically moves a centre by 0.1 eV, or by 0.3 for an early metal's d and 0.7 for a metal's p."}, "notes": ["Our DFT code projects the states on free atoms' orbitals, made orthogonal by Löwdin's method, and our own script averages over energy, so counts and shares are approximate.", "A shell's centre is the mean energy of the middle 80% of its filled states, over all its element's atoms, and its marks are the means around their 10% and 90% points. Its count includes its share of the bonds, so a formally empty shell has one too.", "Energies are from the Fermi level, and states are counted down to −12 eV, or −17 for Sc 3d and Si 3p. A shell may have gaps between its marks, so its centre is a mean and needn't be a level. Weight in a distant band can pull a mark far out, and the centre too.", "Densities of states are of both spins, and are converged to about 5%, except beside narrow peaks and in dips. Those at the Fermi level are averaged over about 0.1 eV, so beside a steep edge they take in its tail.", "The rest of the states lies in shells that aren't named, such as most elements' outer s, or in no orbital, as between the atoms. Most metals' empty p shells aren't projected on, so their neighbours' counts and shares take in part of that weight.", "The d shell of Sc is wide enough to take in part of the neighbours' states, so its weight in the filled states and at the Fermi level can be too high."], "caution": "The crystal's structure or ground state is in some doubt; see the notes after the results.", "structure": {"cell": {"a": 4.184, "b": 3.381, "c": 10.178}, "sites": [["Sc", "2a", 0, 0, 0], ["Sc", "2b", 0.5, 0, 0.2924], ["Rh", "2a", 0, 0, 0.7206], ["Si", "2b", 0.5, 0, 0.5735]], "relaxed_in": "r²SCAN", "starting_structure": "a guess, made by putting other elements into a known structure and scaling its cell"}, "values": {"filled_shells": {"Sc 3d": {"electrons_per_atom": 1.8, "centre_eV": -1.91, "lower_mark_eV": -4.8, "upper_mark_eV": -0.2}, "Rh 4d": {"electrons_per_atom": 8.4, "centre_eV": -2.59, "lower_mark_eV": -3.8, "upper_mark_eV": -1.2}, "Si 3p": {"electrons_per_atom": 3.2, "centre_eV": -2.77, "lower_mark_eV": -4.5, "upper_mark_eV": -0.5}}, "states_at_the_fermi_level_per_eV_per_atom": 0.66, "mean_states_per_eV_per_atom_in_ranges_from_the_fermi_level": {"−1.5 to 0 eV": 0.76, "−0.3 to 0 eV": 0.94, "0 to 0.3 eV": 0.48, "0 to 1.5 eV": 0.68}, "shares_at_the_fermi_level_percent": {"Sc 3d": 47, "Si 3p": 21, "Rh 4d": 17, "the rest": 15}, "states_at_the_fermi_level_per_eV_per_atom_of_its_element": {"Sc 3d": 0.62, "Rh 4d": 0.45, "Si 3p": 0.56}}, "ground_state": {"method": "r²SCAN", "program": "our DFT code", "energy_above_hull_meV_per_atom": 118, "magnetic_order": "none"}, "notes_on_the_results": {"notes": ["Within 1.5 eV of the Fermi level the density of states, per eV and atom and averaged over about 0.1 eV, is highest (1.11) at +1.35 eV. Within 1.5 eV of the Fermi level it is lowest (0.39) at +0.30 eV.", "The remaining notes are on the crystal's structure and ground state.", "The crystal's relaxation moved far from the starting structure."]}, "run_times": {"this_property": ["Our DFT code, r²SCAN single point with density of states (4 atoms, 1,089 k-points, 6,400-point k-mesh for the density of states): 11 s on 16 vCPUs (AMD EPYC)."]}}